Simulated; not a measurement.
{"title": "Diffusion of V through TaC, as an interstitial", "series": ["Guests in TaC, between the sites", "V in conducting carbides, between the sites"], "method": "Plane-wave PAW DFT in our DFT code, in a neutral periodic cell of the ideal crystal, of fixed size, at 0 K, with no zero-point energy or spin–orbit coupling. The learned potential PET-OMat-S 1.0 proposed starting structures, and gives none of the values. r²SCAN relaxed them with quicker settings: a 2×2×2 k-mesh, a smearing of 0.2 eV, coarser grids, larger cores for a host's late metals, and plane waves that fade out around 390 eV. r²SCAN's energies are single points at those structures, on a 5×5×5 mesh (interpolated from a coarser one) with that cutoff at 390 eV and a search for lower electronic and magnetic states, and are extrapolated from a smearing of 0.1 eV to none. PBEsol, RPBE and optB86b-vdW gave single points on the coarse mesh, with spin only where r²SCAN has moments and with those structures stretched to each one's own lattice, and take r²SCAN's correction for the mesh. Tantalum has 13 valence electrons.", "search": "The potential found 9 forms and tried 14 paths between them. r²SCAN then made 9 relaxations, screened the saddles that could matter by single points, and made 1 climbing-image elastic band, from bent starts. No saddle's vibrations were calculated. The search lets the guest push out a host atom that stays near, but adds no other defect to the ideal crystal. This is diffusion through the perfect lattice, while in a real film grain boundaries are often much faster.", "definitions": "The migration barrier is the highest saddle of the lowest path found on which the guest can travel without end, over the defect's lowest form. The highest saddle over the guest's own element is the solution energy plus the barrier. The guest comes from body-centred cubic V. The host's formation energy takes its carbon from diamond. A relaxation volume is by how much the defect would swell a free crystal, and directions are on the conventional cell's three axes.", "known_errors": "Interstitials' barriers in compounds haven't been checked against measurements. In tests, a final mesh 1.6 times as dense moved 9 barriers by 0.01 eV on average (0.4% of their size, and 0.03 eV at most), and 21 vacancies' formation energies by 0.03 eV on average (1.4% of their size, and 0.13 eV at most). Cells of twice the size moved 14 barriers by 0.09 eV on average (3.0% of their size, and 0.39 eV at most), and 12 vacancies' formation energies by 0.07 eV on average (2.3% of their size, and 0.29 eV at most). VASP in our DFT code's place moved 7 barriers by 0.01 eV on average (0.3% of their size, and 0.02 eV at most), and 4 vacancies' formation energies by 0.01 eV on average (0.3% of their size, and 0.02 eV at most). The search can miss a lower path or form. Of 53 routes that a test searched again, twice as hard and with other potentials, 4 ended with a saddle or a resting form over 0.1 eV lower, and 2 with one that much higher, by up to 23% of the barrier. ", "host": {"name": "TaC", "structure": "rock salt", "space_group": "Fm-3m (225)", "r²SCAN lattice constants, Å": [4.462, 4.462, 4.462], "r²SCAN bulk modulus, GPa": 336, "supercell": "128 sites, at least 12.62 Å from their images", "formation energy, eV per atom": {"r²SCAN": -0.74, "PBEsol": -0.68, "RPBE": -0.65, "optB86b-vdW": -0.7}, "r²SCAN mean Bader charges, e": {"Ta": 2.01, "C": -2.01}, "r²SCAN chemical potentials, in eV from the pure elements'": {"Ta-rich (where C vacancies cost nothing)": {"Ta": -0.85, "C": -0.63}, "C-rich": {"Ta": -1.48, "C": 0.0}}}, "values": {"migration barrier, eV": {"r²SCAN": 0.99, "PBEsol": 0.87, "RPBE": 0.92, "optB86b-vdW": 0.89}, "solution energy, eV": {"r²SCAN": 7.68, "PBEsol": 7.8, "RPBE": 7.58, "optB86b-vdW": 7.64}, "highest saddle over the guest's own element, eV": {"r²SCAN": 8.67, "PBEsol": 8.67, "RPBE": 8.5, "optB86b-vdW": 8.53}, "directions": "That barrier is for travel in all three dimensions.", "agreement": "r²SCAN, PBEsol, RPBE and optB86b-vdW put the migration barrier from 0.87 to 0.99 eV, a spread of 12% of r²SCAN's value."}, "rates": {"about": "Each is log₁₀ of a rate in s⁻¹, as ν exp(−E/kT) with that functional's energy. ν is 4.3 THz, the frequency in a sine-shaped well of the limiting hop's r²SCAN height, length and mass. That leaves out the entropy and the number of equivalent hops, which can add two or more decades, and an error of 0.1 eV is 0.75 decades at 400 °C.", "one interstitial's passages over the highest saddle": {"100 °C": {"r²SCAN": -0.7, "PBEsol": 0.9, "RPBE": 0.3, "optB86b-vdW": 0.6}, "400 °C": {"r²SCAN": 5.2, "PBEsol": 6.1, "RPBE": 5.8, "optB86b-vdW": 6.0}, "800 °C": {"r²SCAN": 8.0, "PBEsol": 8.6, "RPBE": 8.3, "optB86b-vdW": 8.4}}}, "the lowest form, in r²SCAN": {"form": "The guest lies off the sites, 1.92 Å from the nearest.", "guest's nearest atoms' distances, Å": {"C": [1.93, 1.93, 1.93, 1.93], "Ta": [2.35, 2.35, 2.35, 2.35]}, "guest's Bader charge, e": 1.04, "guest's Bader volume, Å³": 7.2, "guest's moment, μB": 0.0, "relaxation volume, Å³": 20.4, "atoms around the guest (x y z from it, Å)": "C -1.11 -1.12 -1.11; C -1.11 1.12 1.12; C 1.12 1.12 -1.11; C 1.12 -1.11 1.12; Ta -1.35 1.37 -1.35; Ta -1.35 -1.35 1.37; Ta 1.37 -1.35 -1.35; Ta 1.36 1.36 1.36"}, "the highest saddle, in r²SCAN": {"on a hop in which": "the guest moves 2.24 Å", "guest's nearest atoms' distances, Å": {"C": [1.88, 1.88, 2.14], "Ta": [2.07, 2.37]}, "guest's Bader charge, e": 0.93, "guest's Bader volume, Å³": 8.0, "guest's moment, μB": 0.0, "relaxation volume, Å³": 20.0, "atoms around the guest (x y z from it, Å)": "C -1.68 0.81 0.22; C 0.81 -1.68 0.22; Ta 1.45 1.45 0.30; C 0.81 0.81 -1.82; Ta -1.66 -1.66 0.29; C 0.84 0.84 2.33; Ta -1.51 0.86 -2.04; Ta 0.86 -1.51 -2.04; C -1.43 -1.43 -1.96; Ta 0.81 -1.43 2.43; Ta -1.43 0.81 2.43; C -1.45 -1.45 2.48; Ta -1.43 3.07 0.23; Ta 3.07 -1.44 0.23; C 0.79 3.32 0.24; C 3.32 0.79 0.24"}, "path": {"about": "Energies here are r²SCAN's with the quicker settings, over form A, which is the lowest with the final ones. These hops can be repeated without end, and each round advances the guest by 1.58 Å along [1 0 -1] on average.", "forms": {"A": {"energy, eV": 0.0, "form": "The guest lies off the sites, 1.92 Å from the nearest."}}, "hops": [{"from": "A", "to": "A", "in which": "the guest moves 2.24 Å", "top, eV": 1.0}]}, "run_times": ["r²SCAN relaxation of the perfect supercell, in our DFT code (128 atoms): 65 s on 16 vCPUs (AMD EPYC).", "r²SCAN single points at the full cutoff, on the fine mesh with a search for lower electronic states, and on the coarse mesh, in our DFT code (128 atoms): 639 s on 16 vCPUs (AMD EPYC).", "single points in PBEsol, RPBE, optB86b-vdW, in our DFT code (128 atoms): 100 s on 8 vCPUs (AMD EPYC).", "relaxations of a reference crystal or molecule in each functional, in our DFT code, 8 runs (1 to 8 atoms): 4 to 14 s each on 8 vCPUs (AMD EPYC).", "a search for forms and paths with the learned potential PET-OMat-S 1.0, which only proposes structures (129 atoms): 651 s on 8 vCPUs (AMD EPYC).", "a stretch of the search for the lowest path, which is many r²SCAN relaxations and elastic bands, in our DFT code (129 atoms): 75 s on one H100.", "r²SCAN single points at the full cutoff, on the fine mesh with a search for lower electronic states, and on the coarse mesh, in our DFT code, 2 runs (129 atoms): 34 to 35 s each on one H100.", "single points in PBEsol, RPBE, optB86b-vdW, in our DFT code (129 atoms): 22 s on one H100."]}